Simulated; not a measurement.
{"formula": "LaAl2CmO6", "space_group": "Imm2", "property": "Bader charges", "method": {"name": "r²SCAN, with Bader's analysis of the density", "program": "our DFT code", "known_error": "In our tests on over 100 crystals, our DFT code's and VASP's mean charges of an element differed by 0.01 e in the median, and by about 0.3 e at most, in perchlorates, where our DFT code's match a calculation with all the electrons."}, "notes": ["A Bader charge is not an oxidation state: in a salt it's usually smaller, and in an alloy it also counts how the atoms share the space.", "Our own script averages the atoms' charges, and gives any maximum of the density on a bond between two like atoms of a non-metal or metalloid to those atoms.", "The values leave out spin–orbit coupling.", "The remaining notes are on the crystal's structure and ground state.", "Nearly all the compounds of Cm from which the hull is built are copies of like elements' compounds, so a missing competing phase is likelier than usual.", "The gap in r²SCAN is typically 20 to 30% too narrow, by our tests.", "With spin–orbit coupling a gap in r²SCAN is usually too narrow, so it needn't be nearer the real one than the gap without.", "r²SCAN can choose the wrong magnetic order, or give one to a crystal that really has none."], "caution": "The crystal's structure or ground state is in some doubt; see the notes after the results.", "values": {"mean_charges_e": {"La": 2.14, "Al": 2.59, "Cm": 2.12, "O": -1.58}, "mean_basin_volumes_Å3": {"La": 16.3, "Al": 3.1, "Cm": 15.9, "O": 11.5}}, "structure": {"cell": {"a": 5.328, "b": 7.532, "c": 5.359}, "sites": [["La", "2a", 0, 0, 0], ["Al", "4d", 0, 0.2499, 0.4991], ["Cm", "2b", 0, 0.5, 0.9923], ["O", "2a", 0, 0, 0.549], ["O", "2b", 0, 0.5, 0.4383], ["O", "8e", 0.2459, 0.2793, 0.754]], "relaxed_in": "r²SCAN", "starting_structure": "a guess, made by putting other elements into another crystal's structure, with its cell estimated from like compounds, by learned potentials and a fit to DFT's volumes"}, "ground_state": {"method": "r²SCAN", "program": "our DFT code", "energy_above_hull_meV_per_atom": 5, "magnetic_order": "ferromagnetic", "kind_of_order_is_decided_in_this_method": false}, "notes_on_the_results": {"notes": ["The remaining notes are on the crystal's structure and ground state.", "The magnetic order is undecided, since the lowest states are too close to rank with confidence.", "The gap depends on the order: in r²SCAN and on the same k-points, another state, with opposed spins and no net moment, has a gap that is 0.46 eV wider."]}, "run_times": {"this_property": ["Our DFT code, r²SCAN single point with Bader charges (10 atoms, 384 k-points, spin-polarised): 92 s on 4 vCPUs (Intel Xeon)."]}}